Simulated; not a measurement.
{"material": "Pnma YF₃(010) on R-3m RbLaS₂(10-14)", "family": "junctions of semiconductors and insulators", "design": {"substrate": "RbLaS2", "film": "YF3", "fit": 1}, "method": "One abrupt interface between two stoichiometric slabs in vacuum, at 0 K, with the film strained to the substrate. Indices are on the axes of each space group's standard setting. Each crystal was relaxed beforehand in r²SCAN+rVV10 in VASP. The learned potential PET-MAD ranked its faces and endings, and with D3 chose the arrangement, and but for magnetic metals and some other magnets set the film's thinning and inner displacements and each slab's far face, which DFT holds as they are. r²SCAN+rVV10 in our DFT code (PAW, 480 eV, dipole correction) relaxed up to 6 Å on each side of the interface, and the same atoms of each slab alone, for up to three pairs of endings. The values are those of the pair with the highest work of separation less the cost of its two cuts, which is the potential's less what the bare slabs gain in DFT. Band edges are those of the unstrained bulk crystals in HSE06, plus any spin–orbit shift from r²SCAN in VASP, lined up by the atoms' potentials in each slab's middle, and followed to the interface along any field there.", "check_against_measurements": {"summary": "The valence offsets were compared with published measurements on 103 pairs, whatever face was measured, and the conduction offsets on 40, many of them derived from measured gaps. They were 0.91 and 0.93 eV off (root mean square). Half of the valence offsets were within 0.38 eV, but 19 missed by over 1 eV, and the worst by 3.9 eV. Sorted afterwards, those with a face that is said to be made neutral by a partly filled plane, or with a warning of a field, did no better than predicting no change, and those with a gap of over 6 eV were about 1.2 eV off. The work and the dipole are unchecked. About a fifth of the library was added after this comparison: most of its magnets, ordered alloys and semimetals, every crystal of over 24 atoms, and those with Pr, Nd or a noble gas.", "properties": {"valence offset": {"bar": "missed, with a mean error in a change of 0.92 eV, against a bar of 0.35 and 1.76 for predicting no change", "least_change_taken_as_resolved": "0.95 eV"}, "conduction offset": {"bar": "missed, with a mean error in a change of 0.70 eV, against a bar of 0.35 and 1.42 for predicting no change", "least_change_taken_as_resolved": "0.95 eV"}}}, "known_limit": "Our DFT code often warns that a k-mesh, which is shifted off Γ, lacks the crystal's symmetry. For 107 bulk crystals with that warning, the HSE06 gaps were within 0.1 eV of VASP's. Its effect on the slabs is untested.", "warnings": ["Nothing tests how far the two crystals would react in time, or whether this interface could be grown. Other faces, endings or oxygen contents can give very different values."], "substrate": {"formula": "RbLaS2", "space_group": "R-3m", "lattice_lengths_A": [4.295, 4.295, 22.82], "face": "(10-14)", "cells_in_the_ending": 1, "outer_planes_before_relaxing": "RbLaS, S at 0.4 Å", "on_the_relaxed_bare_face": "each element's outermost atom lies at a depth of 0.0 Å for Rb, 0.0 Å for S and 0.3 Å for La", "hse06_gap_eV": 3.43, "r2scan_rvv10_gap_without_spin_orbit_coupling_eV": 2.92, "spin_orbit_coupling_included": true, "bare_ionisation_energy_eV": 5.3, "bare_electron_affinity_eV": 1.87}, "film": {"formula": "YF3", "space_group": "Pnma", "lattice_lengths_A": [6.37, 6.835, 4.34], "face": "(010)", "cells_in_the_ending": 1, "outer_planes_before_relaxing": "F₂, Y₂F₂ at 1.3 Å, F₂ at 2.6 Å", "on_the_relaxed_bare_face": "each element's outermost atom lies at a depth of 0.0 Å for F and 1.3 Å for Y", "note": "The lattice lengths are the unstrained crystal's, and the bare levels the strained film's.", "hse06_gap_eV": 10.31, "r2scan_rvv10_gap_without_spin_orbit_coupling_eV": 8.72, "spin_orbit_coupling_included": true, "bare_ionisation_energy_eV": 10.96, "bare_electron_affinity_eV": 0.65}, "fit": "3 cells of YF₃(010) on 2 of RbLaS₂(10-14), with [001] along [1-210], in 78.0 Å² and 192 atoms; the film is strained by −1.0% and −5.0% in the plane and +2.6% along its normal", "values": {"valence_offset_eV": -5.12, "conduction_offset_eV": 1.77, "work_of_separation_J_per_m2": 0.47, "shortest_distance_across_A": 2.55, "interface_dipole_eV": 0.54, "alignment": "straddling (type I), with the lower conduction edge in RbLaS₂ and the higher valence edge in RbLaS₂"}, "standard_errors": {}, "definitions": {"valence_offset_eV": "The film's valence edge less the substrate's.", "conduction_offset_eV": "The film's conduction edge less the substrate's.", "work_of_separation_J_per_m2": "The energy to part the interface into two relaxed slabs, with the film still strained.", "shortest_distance_across_A": "The shortest distance between an atom of the substrate and one of the film.", "interface_dipole_eV": "How far joining raises the film's levels against the substrate's, from where a common vacuum level puts them."}, "search": ["the learned potential PET-MAD, with D3's dispersion, relaxed 32 placings, and has a work of separation of 0.57 J/m² for this one", "RbLaS₂ ends, before relaxing and in one cell of its face, in RbLaS, S at 0.4 Å", "YF₃ ends, before relaxing and in one cell of its face, in F₂, Y₂F₂ at 1.3 Å, F₂ at 2.6 Å"], "other_endings": [], "bonding": "shortest distance across 2.55 Å (F–La, the film's atom first); contacts within 1.17 times their covalent radii and 0.7 Å of both atoms' shortest: F–La 2.6 per nm² at 2.55–2.56 Å, F–Rb 5.1 per nm² at 2.87–2.91 Å, Y–S 2.6 per nm² at 3.37–3.44 Å", "structure": {"cell_A": [[4.295, 0.0, 0.0], [0.0, 18.161, 0.0], [0.0, 0.0, 51.84]], "symbols": "S Rb La S S Rb La S S Rb La S S Rb La S S Rb La S S Rb La S S Rb La S S Rb La S S Rb La S S Rb La S S Rb La S S Rb La S F F Y Y F F F F F F Y Y F F F F F F Y Y F F F F F F Y Y F F F F F F Y Y F F F F F F Y Y F F F F F F Y Y F F F F F F Y Y F F F F F F Y Y F F F F F F Y Y F F F F F F Y Y F F F F F F Y Y F F F F F F Y Y F F F F F F Y Y F F F F F F Y Y F F F F F F Y Y F F F F F F Y Y F F F F F F Y Y F F F F", "substrate_atoms": 48, "positions_from_the_learned_potential_A": [[0.0, 1.54, 6.7], [2.15, 7.98, 6.72], [2.15, 3.35, 7.0], [0.0, 5.35, 7.05], [2.15, 3.54, 9.79], [0.0, 0.94, 9.95], [4.29, 5.53, 9.92], [2.14, 7.47, 10.12], [0.0, 5.57, 12.84], [2.15, 2.99, 13.05], [2.15, 7.53, 13.05], [4.3, 0.4, 13.25], [2.15, 7.6, 15.96], [4.3, 5.02, 16.16], [4.3, 0.48, 16.16], [2.15, 2.43, 16.37], [4.28, 0.52, 19.04], [2.14, 7.04, 19.3], [2.13, 2.49, 19.31], [4.27, 4.45, 19.41], [2.11, 2.62, 22.13], [4.24, 0.01, 22.5], [4.25, 4.6, 22.28], [2.06, 6.42, 22.53], [0.0, 10.62, 6.7], [2.15, 17.07, 6.72], [2.15, 12.43, 7.0], [0.0, 14.43, 7.05], [2.15, 12.62, 9.79], [0.0, 10.03, 9.95], [4.29, 14.62, 9.92], [2.14, 16.55, 10.12], [0.0, 14.65, 12.84], [2.15, 12.07, 13.05], [2.15, 16.61, 13.05], [4.3, 9.48, 13.25], [2.15, 16.68, 15.96], [4.3, 14.1, 16.16], [4.3, 9.56, 16.16], [2.15, 11.51, 16.37], [0.0, 9.6, 19.04], [2.16, 16.12, 19.31], [2.15, 11.57, 19.31], [0.0, 13.53, 19.41], [2.16, 11.7, 22.13], [0.03, 9.08, 22.5], [0.02, 13.68, 22.29], [2.21, 15.5, 22.55], [1.59, 0.39, 45.13], [2.61, 15.52, 45.14], [2.86, 1.67, 43.83], [1.34, 16.8, 43.83], [3.6, 17.69, 43.87], [0.61, 14.66, 43.87], [2.63, 15.56, 42.48], [1.58, 0.43, 42.48], [3.71, 1.42, 41.63], [0.5, 16.56, 41.63], [3.43, 15.33, 40.31], [0.78, 0.19, 40.31], [2.81, 17.47, 40.3], [1.39, 2.33, 40.3], [0.51, 16.55, 38.99], [3.7, 1.42, 38.98], [1.55, 0.43, 38.1], [2.66, 15.56, 38.1], [2.92, 1.65, 36.79], [1.28, 16.78, 36.79], [3.54, 17.67, 36.79], [0.66, 14.65, 36.79], [2.65, 15.56, 35.48], [1.55, 0.43, 35.48], [3.7, 1.42, 34.6], [0.51, 16.55, 34.6], [3.43, 15.33, 33.28], [0.78, 0.2, 33.29], [2.81, 17.47, 33.29], [1.4, 2.33, 33.28], [0.51, 16.55, 31.97], [3.7, 1.42, 31.97], [1.55, 0.43, 31.09], [2.66, 15.56, 31.09], [2.92, 1.65, 29.82], [1.27, 16.76, 29.8], [3.53, 17.67, 29.76], [0.67, 14.63, 29.77], [2.62, 15.54, 28.42], [1.53, 0.41, 28.48], [3.68, 1.42, 27.62], [0.46, 16.49, 27.57], [3.46, 15.33, 26.15], [0.72, 0.18, 26.37], [2.74, 17.46, 26.25], [1.42, 2.33, 26.22], [0.44, 16.7, 24.95], [3.76, 1.41, 24.98], [1.59, 6.44, 45.13], [2.61, 3.41, 45.14], [2.86, 7.72, 43.83], [1.34, 4.7, 43.83], [3.6, 5.58, 43.87], [0.61, 2.55, 43.87], [2.63, 3.46, 42.48], [1.58, 6.48, 42.48], [3.71, 7.48, 41.63], [0.5, 4.45, 41.63], [3.43, 3.22, 40.31], [0.78, 6.25, 40.31], [2.81, 5.36, 40.3], [1.39, 8.39, 40.3], [0.51, 4.44, 38.99], [3.7, 7.47, 38.98], [1.55, 6.48, 38.1], [2.66, 3.46, 38.1], [2.92, 7.7, 36.79], [1.28, 4.67, 36.79], [3.54, 5.57, 36.79], [0.66, 2.54, 36.79], [2.65, 3.45, 35.48], [1.55, 6.48, 35.48], [3.7, 7.47, 34.6], [0.51, 4.44, 34.6], [3.43, 3.22, 33.28], [0.78, 6.25, 33.29], [2.81, 5.36, 33.29], [1.4, 8.39, 33.28], [0.51, 4.44, 31.97], [3.7, 7.47, 31.97], [1.55, 6.48, 31.09], [2.66, 3.46, 31.09], [2.94, 7.68, 29.8], [1.28, 4.68, 29.78], [3.54, 5.55, 29.77], [0.67, 2.54, 29.75], [2.65, 3.46, 28.44], [1.58, 6.46, 28.42], [3.75, 7.42, 27.58], [0.49, 4.46, 27.51], [3.45, 3.19, 26.28], [0.75, 6.25, 26.17], [2.76, 5.34, 26.12], [1.48, 8.38, 26.25], [0.36, 4.43, 24.82], [3.79, 7.62, 24.95], [1.59, 12.49, 45.13], [2.61, 9.47, 45.14], [2.86, 13.78, 43.83], [1.34, 10.75, 43.83], [3.6, 11.63, 43.87], [0.61, 8.61, 43.87], [2.63, 9.51, 42.48], [1.58, 12.54, 42.48], [3.71, 13.53, 41.63], [0.5, 10.5, 41.63], [3.43, 9.27, 40.31], [0.78, 12.3, 40.31], [2.81, 11.41, 40.3], [1.39, 14.44, 40.3], [0.51, 10.5, 38.99], [3.7, 13.52, 38.98], [1.55, 12.54, 38.1], [2.66, 9.51, 38.1], [2.92, 13.76, 36.79], [1.28, 10.73, 36.79], [3.54, 11.62, 36.79], [0.66, 8.59, 36.79], [2.65, 9.51, 35.48], [1.55, 12.54, 35.48], [3.7, 13.52, 34.6], [0.51, 10.5, 34.6], [3.43, 9.28, 33.28], [0.78, 12.31, 33.29], [2.81, 11.41, 33.29], [1.4, 14.44, 33.28], [0.51, 10.5, 31.97], [3.7, 13.52, 31.97], [1.55, 12.54, 31.09], [2.66, 9.51, 31.09], [2.93, 13.76, 29.78], [1.28, 10.73, 29.82], [3.54, 11.63, 29.75], [0.68, 8.58, 29.76], [2.68, 9.5, 28.48], [1.56, 12.54, 28.44], [3.72, 13.55, 27.5], [0.53, 10.49, 27.62], [3.5, 9.26, 26.37], [0.76, 12.27, 26.28], [2.79, 11.41, 26.22], [1.46, 14.42, 26.12], [0.46, 10.49, 24.98], [3.86, 13.5, 24.82]], "relaxed_positions_A": [[0.0, 1.54, 6.7], [2.15, 7.98, 6.72], [2.15, 3.35, 7.0], [0.0, 5.35, 7.05], [2.15, 3.54, 9.79], [0.0, 0.94, 9.95], [4.29, 5.53, 9.92], [2.14, 7.47, 10.12], [0.0, 5.57, 12.84], [2.15, 2.99, 13.05], [2.15, 7.53, 13.05], [4.3, 0.4, 13.25], [2.15, 7.6, 15.96], [4.3, 5.02, 16.16], [4.3, 0.48, 16.16], [2.15, 2.43, 16.37], [4.27, 0.54, 19.09], [2.13, 7.06, 19.31], [2.12, 2.48, 19.29], [4.26, 4.47, 19.44], [2.07, 2.62, 22.17], [4.24, 0.02, 22.48], [4.21, 4.57, 22.29], [1.98, 6.41, 22.79], [0.0, 10.62, 6.7], [2.15, 17.07, 6.72], [2.15, 12.43, 7.0], [0.0, 14.43, 7.05], [2.15, 12.62, 9.79], [0.0, 10.03, 9.95], [4.29, 14.62, 9.92], [2.14, 16.55, 10.12], [0.0, 14.65, 12.84], [2.15, 12.07, 13.05], [2.15, 16.61, 13.05], [4.3, 9.48, 13.25], [2.15, 16.68, 15.96], [4.3, 14.1, 16.16], [4.3, 9.56, 16.16], [2.15, 11.51, 16.37], [0.01, 9.62, 19.09], [2.16, 16.14, 19.32], [2.17, 11.57, 19.29], [0.02, 13.55, 19.45], [2.2, 11.69, 22.17], [0.03, 9.1, 22.48], [0.06, 13.64, 22.29], [2.29, 15.49, 22.81], [1.6, 0.39, 45.1], [2.62, 15.53, 45.1], [2.87, 1.67, 43.79], [1.35, 16.81, 43.79], [3.6, 17.69, 43.84], [0.61, 14.66, 43.84], [2.63, 15.57, 42.45], [1.59, 0.44, 42.45], [3.72, 1.43, 41.59], [0.5, 16.56, 41.59], [3.43, 15.33, 40.27], [0.78, 0.2, 40.27], [2.82, 17.47, 40.26], [1.4, 2.34, 40.26], [0.51, 16.56, 38.95], [3.71, 1.42, 38.95], [1.56, 0.44, 38.07], [2.66, 15.57, 38.07], [2.93, 1.65, 36.76], [1.29, 16.79, 36.76], [3.55, 17.68, 36.76], [0.67, 14.65, 36.76], [2.66, 15.57, 35.44], [1.56, 0.43, 35.44], [3.71, 1.42, 34.56], [0.51, 16.56, 34.56], [3.44, 15.34, 33.25], [0.79, 0.2, 33.25], [2.82, 17.47, 33.25], [1.4, 2.34, 33.25], [0.51, 16.56, 31.94], [3.71, 1.42, 31.94], [1.56, 0.44, 31.06], [2.66, 15.57, 31.06], [2.92, 1.66, 29.78], [1.27, 16.77, 29.74], [3.54, 17.68, 29.74], [0.66, 14.64, 29.76], [2.61, 15.56, 28.41], [1.54, 0.43, 28.46], [3.68, 1.42, 27.61], [0.43, 16.5, 27.53], [3.45, 15.34, 25.98], [0.71, 0.18, 26.35], [2.73, 17.46, 26.22], [1.42, 2.34, 26.24], [0.46, 16.75, 24.91], [3.76, 1.43, 24.99], [1.6, 6.44, 45.1], [2.62, 3.42, 45.1], [2.87, 7.73, 43.79], [1.35, 4.7, 43.79], [3.6, 5.58, 43.84], [0.61, 2.56, 43.84], [2.63, 3.46, 42.45], [1.59, 6.49, 42.45], [3.72, 7.48, 41.59], [0.5, 4.45, 41.59], [3.43, 3.23, 40.27], [0.78, 6.25, 40.27], [2.82, 5.37, 40.26], [1.4, 8.39, 40.26], [0.51, 4.45, 38.95], [3.71, 7.48, 38.95], [1.56, 6.49, 38.07], [2.66, 3.46, 38.07], [2.93, 7.71, 36.76], [1.29, 4.68, 36.76], [3.55, 5.57, 36.76], [0.67, 2.55, 36.76], [2.66, 3.46, 35.44], [1.56, 6.49, 35.44], [3.71, 7.48, 34.56], [0.51, 4.45, 34.56], [3.44, 3.23, 33.25], [0.79, 6.26, 33.25], [2.82, 5.36, 33.25], [1.4, 8.39, 33.25], [0.51, 4.45, 31.94], [3.71, 7.48, 31.94], [1.56, 6.49, 31.06], [2.66, 3.46, 31.06], [2.94, 7.69, 29.74], [1.29, 4.7, 29.72], [3.56, 5.56, 29.76], [0.67, 2.56, 29.73], [2.67, 3.48, 28.43], [1.61, 6.48, 28.41], [3.79, 7.42, 27.53], [0.51, 4.51, 27.45], [3.45, 3.2, 26.27], [0.77, 6.26, 26.0], [2.77, 5.35, 26.09], [1.49, 8.38, 26.23], [0.35, 4.37, 24.8], [3.78, 7.67, 24.92], [1.6, 12.5, 45.1], [2.62, 9.47, 45.1], [2.87, 13.78, 43.79], [1.35, 10.76, 43.79], [3.6, 11.64, 43.84], [0.61, 8.61, 43.84], [2.63, 9.52, 42.45], [1.59, 12.54, 42.45], [3.72, 13.54, 41.59], [0.5, 10.51, 41.59], [3.43, 9.28, 40.27], [0.78, 12.31, 40.27], [2.82, 11.42, 40.26], [1.4, 14.45, 40.26], [0.51, 10.5, 38.95], [3.71, 13.53, 38.95], [1.56, 12.54, 38.07], [2.66, 9.52, 38.07], [2.93, 13.76, 36.76], [1.29, 10.73, 36.76], [3.55, 11.63, 36.76], [0.67, 8.6, 36.76], [2.66, 9.51, 35.44], [1.56, 12.54, 35.44], [3.71, 13.53, 34.56], [0.51, 10.5, 34.56], [3.44, 9.28, 33.25], [0.79, 12.31, 33.25], [2.82, 11.42, 33.25], [1.4, 14.45, 33.25], [0.51, 10.5, 31.94], [3.71, 13.53, 31.94], [1.56, 12.54, 31.06], [2.66, 9.52, 31.06], [2.93, 13.79, 29.71], [1.3, 10.74, 29.78], [3.55, 11.64, 29.72], [0.68, 8.6, 29.74], [2.68, 9.51, 28.46], [1.55, 12.56, 28.43], [3.71, 13.6, 27.45], [0.54, 10.5, 27.62], [3.51, 9.27, 26.34], [0.77, 12.28, 26.28], [2.8, 11.42, 26.24], [1.45, 14.43, 26.08], [0.47, 10.51, 24.99], [3.88, 13.44, 24.8]], "largest_force_eV_per_A": 0.063}, "notes_on_the_results": {"warnings": ["In the slab of YF₃, the elements' potentials have shifted from the bulk's by amounts that differ by 0.38 eV, and their mean places its edges."]}, "run_times": ["structure search with the learned potential PET-MAD and D3 (192 atoms): 342 s on 16 vCPUs (Intel Xeon).", "r²SCAN+rVV10 potentials and edges of a bulk crystal in our DFT code, 2 runs (4 to 16 atoms): 5 to 6 s each on 16 vCPUs (AMD EPYC).", "HSE06 band edges of a bulk crystal in our DFT code, 2 runs (4 to 16 atoms): 9 to 11 s each on 16 vCPUs (AMD EPYC, Intel Xeon).", "r²SCAN+rVV10 relaxation of a slab in our DFT code, 3 runs (48 to 192 atoms): 105 to 543 s each on 16 vCPUs (AMD EPYC, Intel Xeon).", "r²SCAN+rVV10 single point of a slab in our DFT code, 3 runs (48 to 192 atoms): 28 to 685 s each on 16 vCPUs (AMD EPYC)."]}